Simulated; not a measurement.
{"series": "Reactions with Al(CH3)3 in the gas: exchange of ligands, by its Al–CH3, at a precursor's dmap", "what_changes": "the precursor, which may be a fragment of one or the product of its earlier exchanges, and may never have been made", "about": "These values are gathered from the members' own records, and the series may have further members that aren't given here. A pair of members is compared in the methods that have both. The methods disagree on it if two put it in opposite orders, each by more than any stated margin, and it's otherwise too close to tell if one is within that margin. Signs are counted likewise. A percentage is null where the mean size is within the margin. Agreement between methods doesn't show that they're right.", "quantities": [{"quantity": "the reaction's enthalpy at 298 K, in kJ/mol", "methods_and_checks": ["Single points in def2-TZVPD in PySCF, on ωB97X-D3(BJ) structures (or in a few cases ωB97X-V's) that the learned potential OrbMol-v2 proposed, with harmonic thermal terms. Each is one reaction of free molecules in the gas, which was listed by rule, and the pair may react faster in another way. Against measurements on small molecules, ωB97M-V missed three of our five marks. Its reaction enthalpies are off by 7 kJ/mol on average (8%) in 27 cases with no transition metal, which passed, and by 20 (24%) in 14 with one, which missed. Its 16 rates of abstraction are off threefold on average, which passed. Its 12 other rates are off twentyfold, and their changes between like cases by 106%, which missed. The worst are its only two of transition metals: Ti(NMe2)4 with NH3 is ten million times too slow, for no known reason, and Fe(CO)4 with H2, which changes spin, 20,000 times too fast. Its 20 activation energies are off by 7 kJ/mol (42%), which missed. In that order CCSD(T), which lacks that Ti case, is off by 6%, 16%, elevenfold, eightfold and 21%. Four more cases have no calculated rate. Nearly all the rates are of silanes and germanes, and none is of Mo, W, Ru, Rh or Ir, nor of an exchange between centres, a silylation, an addition to an oxo or a transfer of O."], "members": [{"member": "Cu(dmap)2 + Al(CH3)3 → Cu(dmap)(CH3) + Al(dmap)(CH3)2 (dmap is 1-dimethylamino-2-propoxide, C5H12NO)", "note": "Its own record has doubts.", "ωB97M-V": -68.3, "PW6B95-D3(BJ)": -70.0, "PBE0-D3(BJ)": -67.4, "r²SCAN-D4": -65.2}, {"member": "Ni(dmap)2 + Al(CH3)3 → Ni(dmap)(CH3) + Al(dmap)(CH3)2 (dmap is 1-dimethylamino-2-propoxide, C5H12NO) (Ni(dmap)(CH3) as a triplet)", "note": "Its own record has doubts.", "ωB97M-V": -41.9, "PW6B95-D3(BJ)": -42.5, "PBE0-D3(BJ)": -48.1, "r²SCAN-D4": -28.1}], "agreement": {"margin": 4.0, "all methods": {"on_each_member's_sign": {"agree": 2, "disagree": 0}, "on_each_pair's_order": {"agree": 1, "disagree": 0}}, "PW6B95-D3(BJ) against ωB97M-V": {"on_each_member's_sign": {"agree": 2, "disagree": 0}, "on_each_pair's_order": {"agree": 1, "disagree": 0}, "mean_difference": -1.15, "mean_absolute_difference_as_percent_of_the_mean_size": 2.1, "mean_absolute_difference_in_changes_between_members_as_percent_of_their_mean_size": 4.2}, "PBE0-D3(BJ) against ωB97M-V": {"on_each_member's_sign": {"agree": 2, "disagree": 0}, "on_each_pair's_order": {"agree": 1, "disagree": 0}, "mean_difference": -2.65, "mean_absolute_difference_as_percent_of_the_mean_size": 6.4, "mean_absolute_difference_in_changes_between_members_as_percent_of_their_mean_size": 26.9}, "r²SCAN-D4 against ωB97M-V": {"on_each_member's_sign": {"agree": 2, "disagree": 0}, "on_each_pair's_order": {"agree": 1, "disagree": 0}, "mean_difference": 8.45, "mean_absolute_difference_as_percent_of_the_mean_size": 15.3, "mean_absolute_difference_in_changes_between_members_as_percent_of_their_mean_size": 40.5}}}]}